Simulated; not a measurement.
{"series": "Thermal ALD on RuAl(110) with Al(N(CH3)2)3 and then H2", "what_changes": "the metal's precursor", "about": "These values are gathered from the members' own records, and the series may have further members that aren't given here. A pair of members is compared in the methods that have both. The methods disagree on it if two put it in opposite orders, each by more than any stated margin, and it's otherwise too close to tell if one is within that margin. Signs are counted likewise. A percentage is null where the mean size is within the margin. Agreement between methods doesn't show that they're right.", "quantities": [{"quantity": "the lowest temperature at which the film grows, limited or not, in K", "methods_and_checks": ["Our own mean-field simulations of thermal ALD on one face of the film, every 25 °C from 50 to 650 °C, with rate constants from plane-wave DFT: rev-vdW-DF2's structures and vibrations, and each functional's single points. Doses are 10 Pa of the precursor for 2 s and 100 Pa of each co-reactant for 10 s. optB88-vdW is close kin to rev-vdW-DF2, and RPBE has no dispersion, which can give a molecule a false barrier to landing. The model has only the film's own surface and buries free carbon only where a quantity says so, so it can miss the decomposition that ends a real window. It assumes that by-products never return, so that an uphill cycle can run, that a dose of Si or B limits itself, and that just one layer of a compound film can react in a cycle, and mixes freely. It also assumes that H and a co-reactant's own species don't crowd the precursor's, though in DFT's layers they do. Many windows rest on that, so a note gives rev-vdW-DF2's value with shared crowding where it differs. Each cycle has its own list of steps, whose choice can change a carbon-bearing precursor's growth hundreds of times, and decide whether there is any. A full layer can jam, since a step's products need their whole size in it, which can give a false lack of growth. Growth can be very sensitive to those sizes: making one residue 7% smaller cut one cycle's a hundredfold, and giving fragments that differ only in H their own sizes, in place of one, moved some onsets by over 200 K, in several functionals alike. Growth counts as the film's where it's near its composition, the precursor doesn't go on depositing with its residues, and no one foreign solid stays favoured, with over one atom a nm² of its foreign elements on the face, through all the doses (in unlimited growth, the precursor's) of the last cycle, or of most of the last ones where they swing. One usually is after some dose, so a real film may be impure. Growth doesn't count as self-limited where a longer dose of the precursor, or of a co-reactant with Al or Zn, was found to raise the deposit steeply, to several layers. All four functionals put every checked deposition from a halide, a carbonyl or RuO4 too far uphill, by about half of its enthalpy's mean size, so a lack of growth, or etching, may be false even where they agree. This model missed our pass mark against published processes (70% of each outcome right, and temperatures within 50 K, better than guessing their median and 75% in order). So did an earlier version, whose cases guided its changes. It ran at its own doses, on flat faces, and is fitted to no case, but wasn't built blind to any. Growth counted, self-limited or not, at any temperature that the paper tried, unless one foreign solid stayed favoured. The figures are rev-vdW-DF2's. Its new cases are too few for a pass. Of 6 processes that grew the metal, it grew it in 3, but all of those are just old cases with one more dose. In 6 that grew an oxide or a nitride, it grew no metal, but nothing else either. For 7 precursors, its temperatures of decomposition were a mean 219 K from the published ones (42% of the absolute temperature; +162 K with its sign), or 120 K (23%; +40 K) if their carbon can become graphite, against 85 K for guessing their median. Many of the published ones are only upper bounds, and one is disputed. On the old cases, which are no test of the changes, it grew the metal in 19 of the 24 that did (RPBE in 4, and rev-vdW-DF2 in 2 if every adsorbate crowds every other), and wrongly in 3 of the 11 that didn't. It was off by 78 K (16%; +58 K) in 18 lowest reported temperatures of growth, against 47 K for guessing, and by 267 K (50%; +255 K) in 8 of decomposition, or 126 K (24%; +37 K) with graphite, against 86 K. Temperatures outside 50 to 650 °C count as those ends, and without graphite 9 of the 15 precursors didn't decompose below 650 °C. Most of the processes that grew the metal burn the ligands of Ru, Rh or Ir, and none confirms the model's growth from a chloride, or of a silicide or an aluminide. The model also missed our pass mark on published processes for Co, Cu, Ni, Pt, W and four nitrides, with no silicide or aluminide among them. They were listed beforehand, but the model was then changed after runs on closely related cycles, and a few weren't calculated. In rev-vdW-DF2 it grew the metal in 13 of 15 that did (7 if every adsorbate crowds every other, and 4 in RPBE), though two of those were only a Cu precursor's own decomposition. The count stayed at 13 until more of nitrogen's steps were added, which made it 14, but that came after these results had been seen, so the gain is no test. It grew the metal in just 2 of 12 more that had been set aside as poorer tests. It grew a conducting nitride in 2 of 10 that did, and only from 450 °C. Of 28 that gave an oxide, another nitride or nothing, it wrongly grew the conductor in 11 (4 with that crowding), and nothing in 14. With O₂ or O₃ as the only co-reactant, all 12 processes of Co, Cu, Ni and W really gave oxides, but it gave the metal in 7. It was off by a mean 122 K (23% of the absolute temperature; +89 K with its sign) in 11 lowest reported temperatures of growth, most of all on the nitrides, against 79 K for guessing their median. In 11 temperatures of decomposition, many only bounds and none on Cu or Ni, it was off by 264 K (51%; +264 K), or 135 K (26%; +84 K) with graphite, against 66 K. Those figures count as 650 °C the 2 that didn't grow below that, and the 7 that didn't decompose (1 with graphite)."], "members": [{"member": "Ru(C6H6)(chd)", "note": "None up to 923 K in rev-vdW-DF2, r²SCAN+rVV10, optB88-vdW and RPBE. With shared crowding, 773 K. The cycles already deposit from 573 K in rev-vdW-DF2 (solid AlN) and 748 K in r²SCAN+rVV10 (solid AlN), and only the favouring of that solid keeps this from counting. How much of it would form wasn't calculated. The precursor's carbon has no sink in the model's main runs, so any that stays shuts the face, and limits the growth by assumption. A lack of deposition by the precursor alone, or a window's upper end, is therefore no sign that it's stable. In the other limit, if its carbon can also become graphite with no barrier, which may be too easy, the precursor alone first goes on depositing at 250 °C in rev-vdW-DF2. Only bare C atoms and chains become graphite, so any other fragments can jam the face, and delay that by over 100 K. At 300 °C in r²SCAN+rVV10 the cycles don't settle, but swing, and their mean is given. Such swings need the model's uniform layer, and may not be real. In rev-vdW-DF2 at 375 °C a dose converts or removes nearly all of the main solid in the one layer within reach, so with a deeper reach it might go on."}, {"member": "Ru(CO)5", "note": "None up to 923 K in rev-vdW-DF2, r²SCAN+rVV10, optB88-vdW and RPBE. The cycles already deposit from 773 K in rev-vdW-DF2 (solid C), 873 K in r²SCAN+rVV10 (solid C) and 748 K in optB88-vdW (solid C), and only the favouring of that solid keeps this from counting. How much of it would form wasn't calculated. Any metal from the precursor by itself grows at this compound face's rates, though it would soon cover the face, so such growth may be false. The precursor's carbon has no sink in the model's main runs, so any that stays shuts the face, and limits the growth by assumption. A lack of deposition by the precursor alone, or a window's upper end, is therefore no sign that it's stable. In the other limit, if its carbon can also become graphite with no barrier, which may be too easy, the precursor alone first goes on depositing at 125 °C in rev-vdW-DF2. Only bare C atoms and chains become graphite, so any other fragments can jam the face, and delay that by over 100 K."}, {"member": "Ru(EtCp)2", "note": "None up to 923 K in rev-vdW-DF2, r²SCAN+rVV10, optB88-vdW and RPBE. The precursor's carbon has no sink in the model's main runs, so any that stays shuts the face, and limits the growth by assumption. A lack of deposition by the precursor alone, or a window's upper end, is therefore no sign that it's stable. In the other limit, if its carbon can also become graphite with no barrier, which may be too easy, the precursor alone first goes on depositing at 225 °C in rev-vdW-DF2. Only bare C atoms and chains become graphite, so any other fragments can jam the face, and delay that by over 100 K. At 275 to 300 °C in optB88-vdW the cycles don't settle, but swing, and their mean is given. Such swings need the model's uniform layer, and may not be real."}, {"member": "Ru(Me-amd)2(CO)2", "note": "None up to 923 K in rev-vdW-DF2, r²SCAN+rVV10, optB88-vdW and RPBE. The cycles already deposit from 548 K in r²SCAN+rVV10 (solid AlN), and only the favouring of that solid keeps this from counting. How much of it would form wasn't calculated. As the precursor lands, a ligand already lets go of much of its hold on the metal, so its binding includes that, and its first barriers aren't those of the whole molecule. Whether a search finds such a form is partly chance, and can make similar precursors' binding differ by over 2 eV. The precursor's carbon has no sink in the model's main runs, so any that stays shuts the face, and limits the growth by assumption. A lack of deposition by the precursor alone, or a window's upper end, is therefore no sign that it's stable. In the other limit, if its carbon can also become graphite with no barrier, which may be too easy, the precursor alone first goes on depositing at 200 °C in rev-vdW-DF2. Only bare C atoms and chains become graphite, so any other fragments can jam the face, and delay that by over 100 K."}, {"member": "Ru(acac)2(CO)2", "note": "None up to 923 K in optB88-vdW and RPBE. With shared crowding, 598 K. The cycles already deposit from 598 K in rev-vdW-DF2 (solid AlN), 623 K in r²SCAN+rVV10 (solid AlN) and 573 K in optB88-vdW (solid Al2O3), and only the favouring of that solid keeps this from counting. How much of it would form wasn't calculated. The precursor's carbon has no sink in the model's main runs, so any that stays shuts the face, and limits the growth by assumption. A lack of deposition by the precursor alone, or a window's upper end, is therefore no sign that it's stable. In the other limit, if its carbon can also become graphite with no barrier, which may be too easy, the precursor alone first goes on depositing at 450 °C in rev-vdW-DF2. Only bare C atoms and chains become graphite, so any other fragments can jam the face, and delay that by over 100 K. In rev-vdW-DF2 at 375 °C a dose converts or removes nearly all of the main solid in the one layer within reach, so with a deeper reach it might go on.", "rev-vdW-DF2": 748.0, "r²SCAN+rVV10": 823.0}, {"member": "Ru(acac)3", "note": "None up to 923 K in r²SCAN+rVV10 and RPBE. With shared crowding, 623 K. The cycles already deposit from 598 K in rev-vdW-DF2 (solid AlN), 673 K in r²SCAN+rVV10 (solid AlN) and 598 K in optB88-vdW (solid Al2O3), and only the favouring of that solid keeps this from counting. How much of it would form wasn't calculated. As the precursor lands, a ligand already lets go of much of its hold on the metal, so its binding includes that, and its first barriers aren't those of the whole molecule. Whether a search finds such a form is partly chance, and can make similar precursors' binding differ by over 2 eV. The precursor's carbon has no sink in the model's main runs, so any that stays shuts the face, and limits the growth by assumption. A lack of deposition by the precursor alone, or a window's upper end, is therefore no sign that it's stable. In the other limit, if its carbon can also become graphite with no barrier, which may be too easy, the precursor alone first goes on depositing at 500 °C in rev-vdW-DF2. Only bare C atoms and chains become graphite, so any other fragments can jam the face, and delay that by over 100 K. At 275 °C in optB88-vdW the cycles don't settle, but swing, and their mean is given. Such swings need the model's uniform layer, and may not be real.", "rev-vdW-DF2": 723.0, "optB88-vdW": 673.0}, {"member": "Ru(chd)(CO)3", "note": "None up to 923 K in rev-vdW-DF2, r²SCAN+rVV10, optB88-vdW and RPBE. In rev-vdW-DF2 it may lie at a temperature above 673 K whose equations couldn't be integrated. Any metal from the precursor by itself grows at this compound face's rates, though it would soon cover the face, so such growth may be false. The precursor's carbon has no sink in the model's main runs, so any that stays shuts the face, and limits the growth by assumption. A lack of deposition by the precursor alone, or a window's upper end, is therefore no sign that it's stable. In the other limit, if its carbon can also become graphite with no barrier, which may be too easy, the precursor alone first goes on depositing at 175 °C in rev-vdW-DF2. Only bare C atoms and chains become graphite, so any other fragments can jam the face, and delay that by over 100 K. "}, {"member": "Ru(dmbd)(CO)3", "note": "None up to 923 K in optB88-vdW and RPBE. With shared crowding, none. The cycles already deposit from 623 K in rev-vdW-DF2 (solid AlN) and 623 K in optB88-vdW (solid AlN), and only the favouring of that solid keeps this from counting. How much of it would form wasn't calculated. The precursor's carbon has no sink in the model's main runs, so any that stays shuts the face, and limits the growth by assumption. A lack of deposition by the precursor alone, or a window's upper end, is therefore no sign that it's stable. In the other limit, if its carbon can also become graphite with no barrier, which may be too easy, the precursor alone first goes on depositing at 175 °C in rev-vdW-DF2. Only bare C atoms and chains become graphite, so any other fragments can jam the face, and delay that by over 100 K. In rev-vdW-DF2 at 400 °C a dose converts or removes nearly all of the main solid in the one layer within reach, so with a deeper reach it might go on.", "rev-vdW-DF2": 723.0, "r²SCAN+rVV10": 823.0}, {"member": "Ru(tmm)(CO)3", "note": "None up to 923 K in optB88-vdW and RPBE. With shared crowding, none. The cycles already deposit from 823 K in optB88-vdW (solid C), and only the favouring of that solid keeps this from counting. How much of it would form wasn't calculated. The precursor's carbon has no sink in the model's main runs, so any that stays shuts the face, and limits the growth by assumption. A lack of deposition by the precursor alone, or a window's upper end, is therefore no sign that it's stable. In the other limit, if its carbon can also become graphite with no barrier, which may be too easy, the precursor alone first goes on depositing at 150 °C in rev-vdW-DF2. Only bare C atoms and chains become graphite, so any other fragments can jam the face, and delay that by over 100 K.", "rev-vdW-DF2": 823.0, "r²SCAN+rVV10": 848.0}, {"member": "Ru3(CO)12", "note": "None up to 923 K in rev-vdW-DF2, r²SCAN+rVV10, optB88-vdW and RPBE. The cycles already deposit from 773 K in rev-vdW-DF2 (solid C), 873 K in r²SCAN+rVV10 (solid C) and 748 K in optB88-vdW (solid C), and only the favouring of that solid keeps this from counting. How much of it would form wasn't calculated. Any metal from the precursor by itself grows at this compound face's rates, though it would soon cover the face, so such growth may be false. The precursor's carbon has no sink in the model's main runs, so any that stays shuts the face, and limits the growth by assumption. A lack of deposition by the precursor alone, or a window's upper end, is therefore no sign that it's stable. In the other limit, if its carbon can also become graphite with no barrier, which may be too easy, the precursor alone first goes on depositing at 150 °C in rev-vdW-DF2. Only bare C atoms and chains become graphite, so any other fragments can jam the face, and delay that by over 100 K."}, {"member": "RuCl4", "note": "None up to 923 K in RPBE. With shared crowding, none. At 325 °C rev-vdW-DF2 favours solid C after Al(N(CH3)2)3, by 1.22 eV an atom; and AlN after H2, by 0.78 eV an atom. The model keeps such atoms on top, for another dose to remove, so a real film may be less pure, or that solid. Any metal from the precursor by itself grows at this compound face's rates, though it would soon cover the face, so such growth may be false. RuCl3 (which is assumed to be as volatile as RuI3) leaves as fast as its vapour pressure in the model allows at 400 to 600 °C in rev-vdW-DF2; 350 to 600 °C in r²SCAN+rVV10; 425 to 650 °C in optB88-vdW. That rate is an upper bound, and the pressure can be several powers of ten off, so any etching, onset or end of growth there is unsure. Each functional takes free RuCl4 at its own lowest spin, with 0 unpaired electrons in rev-vdW-DF2, but 4 in r²SCAN+rVV10. On the face they all began from rev-vdW-DF2's spin, so one that favours another may bind it too weakly, by up to several tenths of an eV. In rev-vdW-DF2 at 325 °C more of the metal goes into Ru2Al3 than into RuAl. It counts as the film because the whole deposit is within 9 at.% of its composition. In rev-vdW-DF2 at 275 to 400 °C a dose converts or removes nearly all of the main solid in the one layer within reach, so with a deeper reach it might go on.", "rev-vdW-DF2": 573.0, "r²SCAN+rVV10": 648.0, "optB88-vdW": 548.0}, {"member": "RuCp2", "note": "None up to 923 K in optB88-vdW and RPBE. With shared crowding, none. The cycles already deposit from 798 K in r²SCAN+rVV10 (solid AlN) and 798 K in optB88-vdW (solid C), and only the favouring of that solid keeps this from counting. How much of it would form wasn't calculated. The precursor's carbon has no sink in the model's main runs, so any that stays shuts the face, and limits the growth by assumption. A lack of deposition by the precursor alone, or a window's upper end, is therefore no sign that it's stable. In the other limit, if its carbon can also become graphite with no barrier, which may be too easy, the precursor alone first goes on depositing at 250 °C in rev-vdW-DF2. Only bare C atoms and chains become graphite, so any other fragments can jam the face, and delay that by over 100 K. At 275 °C in rev-vdW-DF2; 300 °C in optB88-vdW the cycles don't settle, but swing, and their mean is given. Such swings need the model's uniform layer, and may not be real.", "rev-vdW-DF2": 823.0, "r²SCAN+rVV10": 873.0}, {"member": "RuF5", "note": "None up to 923 K in rev-vdW-DF2, r²SCAN+rVV10, optB88-vdW and RPBE. The cycles already deposit from 673 K in optB88-vdW (solid AlF3), and only the favouring of that solid keeps this from counting. How much of it would form wasn't calculated. AlF or AlF3 or RuF4 (which is assumed to be as volatile as RhF4) leaves as fast as its vapour pressure in the model allows at 100 to 125 and 375 to 500 °C in rev-vdW-DF2; 175 to 200, 425 and 475 to 650 °C in r²SCAN+rVV10; 150 to 175 and 400 to 550 °C in optB88-vdW; 150 °C in RPBE. That rate is an upper bound, and the pressure can be several powers of ten off, so any etching, onset or end of growth there is unsure. In rev-vdW-DF2 at 325 to 400 °C a dose converts or removes nearly all of the main solid in the one layer within reach, so with a deeper reach it might go on."}, {"member": "RuH2(PF3)4", "note": "None up to 923 K in rev-vdW-DF2, r²SCAN+rVV10, optB88-vdW and RPBE. Any metal from the precursor by itself grows at this compound face's rates, though it would soon cover the face, so such growth may be false."}, {"member": "RuO4", "note": "None up to 923 K in rev-vdW-DF2, r²SCAN+rVV10, optB88-vdW and RPBE. RuO3 leaves as fast as its vapour pressure in the model allows at 425 to 450 °C in rev-vdW-DF2; 625 to 650 °C in r²SCAN+rVV10; 450 to 475 and 525 °C in optB88-vdW. That rate is an upper bound, and the pressure can be several powers of ten off, so any etching, onset or end of growth there is unsure. Near or below the simulated amounts of O*, DFT's layers rebuild the face or react, so their saturation is unsure, and a real face may go on reacting."}, {"member": "[RuCl2(CO)3]2", "note": "None up to 923 K in RPBE. With shared crowding, none. At 325 °C rev-vdW-DF2 favours solid C after Al(N(CH3)2)3, by 1.22 eV an atom; and AlN after H2, by 0.77 eV an atom. The model keeps such atoms on top, for another dose to remove, so a real film may be less pure, or that solid. Any metal from the precursor by itself grows at this compound face's rates, though it would soon cover the face, so such growth may be false. The precursor's carbon has no sink in the model's main runs, so any that stays shuts the face, and limits the growth by assumption. A lack of deposition by the precursor alone, or a window's upper end, is therefore no sign that it's stable. In the other limit, if its carbon can also become graphite with no barrier, which may be too easy, the precursor alone first goes on depositing at 300 °C in rev-vdW-DF2. Only bare C atoms and chains become graphite, so any other fragments can jam the face, and delay that by over 100 K. RuCl3 (which is assumed to be as volatile as RuI3) leaves as fast as its vapour pressure in the model allows at 425 to 525 °C in rev-vdW-DF2; 375 to 625 °C in r²SCAN+rVV10; 425 to 500 °C in optB88-vdW. That rate is an upper bound, and the pressure can be several powers of ten off, so any etching, onset or end of growth there is unsure. At 300 °C in rev-vdW-DF2; 375 °C in r²SCAN+rVV10; 75 and 275 °C in optB88-vdW the cycles don't settle, but swing, and their mean is given. Such swings need the model's uniform layer, and may not be real. In rev-vdW-DF2 at 275 to 400 °C a dose converts or removes nearly all of the main solid in the one layer within reach, so with a deeper reach it might go on.", "rev-vdW-DF2": 573.0, "r²SCAN+rVV10": 648.0, "optB88-vdW": 548.0}], "agreement": {"margin": 25.0, "all methods": {"on_each_member's_sign": {"agree": 7, "disagree": 0}, "on_each_pair's_order": {"agree": 12, "disagree": 0, "too_close_to_tell": 5}}, "r²SCAN+rVV10 against rev-vdW-DF2": {"on_each_member's_sign": {"agree": 6, "disagree": 0}, "on_each_pair's_order": {"agree": 10, "disagree": 0, "too_close_to_tell": 5}, "mean_difference": 66.7, "mean_absolute_difference_as_percent_of_the_mean_size": 9.4, "mean_absolute_difference_in_changes_between_members_as_percent_of_their_mean_size": 22.2}, "optB88-vdW against rev-vdW-DF2": {"on_each_member's_sign": {"agree": 3, "disagree": 0}, "on_each_pair's_order": {"agree": 2, "disagree": 0, "too_close_to_tell": 1}, "mean_difference": -33.3, "mean_absolute_difference_as_percent_of_the_mean_size": 5.4, "mean_absolute_difference_in_changes_between_members_as_percent_of_their_mean_size": 16.7}}}, {"quantity": "the lowest temperature at which the precursor by itself goes on depositing its metal, or a carbide, nitride, oxide or phosphide of it, in K", "methods_and_checks": ["Our own mean-field simulations of thermal ALD on one face of the film, every 25 °C from 50 to 650 °C, with rate constants from plane-wave DFT: rev-vdW-DF2's structures and vibrations, and each functional's single points. Doses are 10 Pa of the precursor for 2 s and 100 Pa of each co-reactant for 10 s. optB88-vdW is close kin to rev-vdW-DF2, and RPBE has no dispersion, which can give a molecule a false barrier to landing. The model has only the film's own surface and buries free carbon only where a quantity says so, so it can miss the decomposition that ends a real window. It assumes that by-products never return, so that an uphill cycle can run, that a dose of Si or B limits itself, and that just one layer of a compound film can react in a cycle, and mixes freely. It also assumes that H and a co-reactant's own species don't crowd the precursor's, though in DFT's layers they do. Many windows rest on that, so a note gives rev-vdW-DF2's value with shared crowding where it differs. Each cycle has its own list of steps, whose choice can change a carbon-bearing precursor's growth hundreds of times, and decide whether there is any. A full layer can jam, since a step's products need their whole size in it, which can give a false lack of growth. Growth can be very sensitive to those sizes: making one residue 7% smaller cut one cycle's a hundredfold, and giving fragments that differ only in H their own sizes, in place of one, moved some onsets by over 200 K, in several functionals alike. Growth counts as the film's where it's near its composition, the precursor doesn't go on depositing with its residues, and no one foreign solid stays favoured, with over one atom a nm² of its foreign elements on the face, through all the doses (in unlimited growth, the precursor's) of the last cycle, or of most of the last ones where they swing. One usually is after some dose, so a real film may be impure. Growth doesn't count as self-limited where a longer dose of the precursor, or of a co-reactant with Al or Zn, was found to raise the deposit steeply, to several layers. All four functionals put every checked deposition from a halide, a carbonyl or RuO4 too far uphill, by about half of its enthalpy's mean size, so a lack of growth, or etching, may be false even where they agree. This model missed our pass mark against published processes (70% of each outcome right, and temperatures within 50 K, better than guessing their median and 75% in order). So did an earlier version, whose cases guided its changes. It ran at its own doses, on flat faces, and is fitted to no case, but wasn't built blind to any. Growth counted, self-limited or not, at any temperature that the paper tried, unless one foreign solid stayed favoured. The figures are rev-vdW-DF2's. Its new cases are too few for a pass. Of 6 processes that grew the metal, it grew it in 3, but all of those are just old cases with one more dose. In 6 that grew an oxide or a nitride, it grew no metal, but nothing else either. For 7 precursors, its temperatures of decomposition were a mean 219 K from the published ones (42% of the absolute temperature; +162 K with its sign), or 120 K (23%; +40 K) if their carbon can become graphite, against 85 K for guessing their median. Many of the published ones are only upper bounds, and one is disputed. On the old cases, which are no test of the changes, it grew the metal in 19 of the 24 that did (RPBE in 4, and rev-vdW-DF2 in 2 if every adsorbate crowds every other), and wrongly in 3 of the 11 that didn't. It was off by 78 K (16%; +58 K) in 18 lowest reported temperatures of growth, against 47 K for guessing, and by 267 K (50%; +255 K) in 8 of decomposition, or 126 K (24%; +37 K) with graphite, against 86 K. Temperatures outside 50 to 650 °C count as those ends, and without graphite 9 of the 15 precursors didn't decompose below 650 °C. Most of the processes that grew the metal burn the ligands of Ru, Rh or Ir, and none confirms the model's growth from a chloride, or of a silicide or an aluminide. The model also missed our pass mark on published processes for Co, Cu, Ni, Pt, W and four nitrides, with no silicide or aluminide among them. They were listed beforehand, but the model was then changed after runs on closely related cycles, and a few weren't calculated. In rev-vdW-DF2 it grew the metal in 13 of 15 that did (7 if every adsorbate crowds every other, and 4 in RPBE), though two of those were only a Cu precursor's own decomposition. The count stayed at 13 until more of nitrogen's steps were added, which made it 14, but that came after these results had been seen, so the gain is no test. It grew the metal in just 2 of 12 more that had been set aside as poorer tests. It grew a conducting nitride in 2 of 10 that did, and only from 450 °C. Of 28 that gave an oxide, another nitride or nothing, it wrongly grew the conductor in 11 (4 with that crowding), and nothing in 14. With O₂ or O₃ as the only co-reactant, all 12 processes of Co, Cu, Ni and W really gave oxides, but it gave the metal in 7. It was off by a mean 122 K (23% of the absolute temperature; +89 K with its sign) in 11 lowest reported temperatures of growth, most of all on the nitrides, against 79 K for guessing their median. In 11 temperatures of decomposition, many only bounds and none on Cu or Ni, it was off by 264 K (51%; +264 K), or 135 K (26%; +84 K) with graphite, against 66 K. Those figures count as 650 °C the 2 that didn't grow below that, and the 7 that didn't decompose (1 with graphite)."], "members": [{"member": "Ru(C6H6)(chd)", "note": "No temperature can be given in rev-vdW-DF2, r²SCAN+rVV10, optB88-vdW and RPBE. The precursor's carbon has no sink in the model's main runs, so any that stays shuts the face, and limits the growth by assumption. A lack of deposition by the precursor alone, or a window's upper end, is therefore no sign that it's stable. In the other limit, if its carbon can also become graphite with no barrier, which may be too easy, the precursor alone first goes on depositing at 250 °C in rev-vdW-DF2. Only bare C atoms and chains become graphite, so any other fragments can jam the face, and delay that by over 100 K."}, {"member": "Ru(CO)5", "note": "Perhaps lower in RPBE. Any metal from the precursor by itself grows at this compound face's rates, though it would soon cover the face, so such growth may be false. The precursor's carbon has no sink in the model's main runs, so any that stays shuts the face, and limits the growth by assumption. A lack of deposition by the precursor alone, or a window's upper end, is therefore no sign that it's stable. In the other limit, if its carbon can also become graphite with no barrier, which may be too easy, the precursor alone first goes on depositing at 125 °C in rev-vdW-DF2. Only bare C atoms and chains become graphite, so any other fragments can jam the face, and delay that by over 100 K.", "rev-vdW-DF2": 398.0, "r²SCAN+rVV10": 423.0, "optB88-vdW": 373.0, "RPBE": 323.0}, {"member": "Ru(EtCp)2", "note": "No temperature can be given in rev-vdW-DF2, r²SCAN+rVV10, optB88-vdW and RPBE. The precursor's carbon has no sink in the model's main runs, so any that stays shuts the face, and limits the growth by assumption. A lack of deposition by the precursor alone, or a window's upper end, is therefore no sign that it's stable. In the other limit, if its carbon can also become graphite with no barrier, which may be too easy, the precursor alone first goes on depositing at 225 °C in rev-vdW-DF2. Only bare C atoms and chains become graphite, so any other fragments can jam the face, and delay that by over 100 K."}, {"member": "Ru(Me-amd)2(CO)2", "note": "No temperature can be given in rev-vdW-DF2, r²SCAN+rVV10, optB88-vdW and RPBE. As the precursor lands, a ligand already lets go of much of its hold on the metal, so its binding includes that, and its first barriers aren't those of the whole molecule. Whether a search finds such a form is partly chance, and can make similar precursors' binding differ by over 2 eV. The precursor's carbon has no sink in the model's main runs, so any that stays shuts the face, and limits the growth by assumption. A lack of deposition by the precursor alone, or a window's upper end, is therefore no sign that it's stable. In the other limit, if its carbon can also become graphite with no barrier, which may be too easy, the precursor alone first goes on depositing at 200 °C in rev-vdW-DF2. Only bare C atoms and chains become graphite, so any other fragments can jam the face, and delay that by over 100 K."}, {"member": "Ru(acac)2(CO)2", "note": "No temperature can be given in rev-vdW-DF2, r²SCAN+rVV10, optB88-vdW and RPBE. The precursor's carbon has no sink in the model's main runs, so any that stays shuts the face, and limits the growth by assumption. A lack of deposition by the precursor alone, or a window's upper end, is therefore no sign that it's stable. In the other limit, if its carbon can also become graphite with no barrier, which may be too easy, the precursor alone first goes on depositing at 450 °C in rev-vdW-DF2. Only bare C atoms and chains become graphite, so any other fragments can jam the face, and delay that by over 100 K."}, {"member": "Ru(acac)3", "note": "No temperature can be given in rev-vdW-DF2, r²SCAN+rVV10, optB88-vdW and RPBE. As the precursor lands, a ligand already lets go of much of its hold on the metal, so its binding includes that, and its first barriers aren't those of the whole molecule. Whether a search finds such a form is partly chance, and can make similar precursors' binding differ by over 2 eV. The precursor's carbon has no sink in the model's main runs, so any that stays shuts the face, and limits the growth by assumption. A lack of deposition by the precursor alone, or a window's upper end, is therefore no sign that it's stable. In the other limit, if its carbon can also become graphite with no barrier, which may be too easy, the precursor alone first goes on depositing at 500 °C in rev-vdW-DF2. Only bare C atoms and chains become graphite, so any other fragments can jam the face, and delay that by over 100 K."}, {"member": "Ru(chd)(CO)3", "note": "Any metal from the precursor by itself grows at this compound face's rates, though it would soon cover the face, so such growth may be false. The precursor's carbon has no sink in the model's main runs, so any that stays shuts the face, and limits the growth by assumption. A lack of deposition by the precursor alone, or a window's upper end, is therefore no sign that it's stable. In the other limit, if its carbon can also become graphite with no barrier, which may be too easy, the precursor alone first goes on depositing at 175 °C in rev-vdW-DF2. Only bare C atoms and chains become graphite, so any other fragments can jam the face, and delay that by over 100 K.", "rev-vdW-DF2": 473.0, "r²SCAN+rVV10": 498.0, "optB88-vdW": 423.0, "RPBE": 448.0}, {"member": "Ru(dmbd)(CO)3", "note": "No temperature can be given in rev-vdW-DF2, r²SCAN+rVV10, optB88-vdW and RPBE. The precursor's carbon has no sink in the model's main runs, so any that stays shuts the face, and limits the growth by assumption. A lack of deposition by the precursor alone, or a window's upper end, is therefore no sign that it's stable. In the other limit, if its carbon can also become graphite with no barrier, which may be too easy, the precursor alone first goes on depositing at 175 °C in rev-vdW-DF2. Only bare C atoms and chains become graphite, so any other fragments can jam the face, and delay that by over 100 K."}, {"member": "Ru(tmm)(CO)3", "note": "No temperature can be given in rev-vdW-DF2, r²SCAN+rVV10, optB88-vdW and RPBE. The precursor's carbon has no sink in the model's main runs, so any that stays shuts the face, and limits the growth by assumption. A lack of deposition by the precursor alone, or a window's upper end, is therefore no sign that it's stable. In the other limit, if its carbon can also become graphite with no barrier, which may be too easy, the precursor alone first goes on depositing at 150 °C in rev-vdW-DF2. Only bare C atoms and chains become graphite, so any other fragments can jam the face, and delay that by over 100 K."}, {"member": "Ru3(CO)12", "note": "Perhaps lower in RPBE. Any metal from the precursor by itself grows at this compound face's rates, though it would soon cover the face, so such growth may be false. The precursor's carbon has no sink in the model's main runs, so any that stays shuts the face, and limits the growth by assumption. A lack of deposition by the precursor alone, or a window's upper end, is therefore no sign that it's stable. In the other limit, if its carbon can also become graphite with no barrier, which may be too easy, the precursor alone first goes on depositing at 150 °C in rev-vdW-DF2. Only bare C atoms and chains become graphite, so any other fragments can jam the face, and delay that by over 100 K.", "rev-vdW-DF2": 423.0, "r²SCAN+rVV10": 473.0, "optB88-vdW": 398.0, "RPBE": 323.0}, {"member": "RuCl4", "note": "Any metal from the precursor by itself grows at this compound face's rates, though it would soon cover the face, so such growth may be false. RuCl3 (which is assumed to be as volatile as RuI3) leaves as fast as its vapour pressure in the model allows at 400 to 600 °C in rev-vdW-DF2; 350 to 600 °C in r²SCAN+rVV10; 425 to 650 °C in optB88-vdW. That rate is an upper bound, and the pressure can be several powers of ten off, so any etching, onset or end of growth there is unsure. Each functional takes free RuCl4 at its own lowest spin, with 0 unpaired electrons in rev-vdW-DF2, but 4 in r²SCAN+rVV10. On the face they all began from rev-vdW-DF2's spin, so one that favours another may bind it too weakly, by up to several tenths of an eV.", "rev-vdW-DF2": 523.0, "r²SCAN+rVV10": 598.0, "optB88-vdW": 523.0, "RPBE": 698.0}, {"member": "RuCp2", "note": "No temperature can be given in rev-vdW-DF2, r²SCAN+rVV10, optB88-vdW and RPBE. The precursor's carbon has no sink in the model's main runs, so any that stays shuts the face, and limits the growth by assumption. A lack of deposition by the precursor alone, or a window's upper end, is therefore no sign that it's stable. In the other limit, if its carbon can also become graphite with no barrier, which may be too easy, the precursor alone first goes on depositing at 250 °C in rev-vdW-DF2. Only bare C atoms and chains become graphite, so any other fragments can jam the face, and delay that by over 100 K."}, {"member": "RuF5", "note": "None up to 923 K in rev-vdW-DF2, r²SCAN+rVV10, optB88-vdW and RPBE. AlF or AlF3 leaves as fast as its vapour pressure in the model allows at 375 °C in rev-vdW-DF2; 425 and 500 °C in r²SCAN+rVV10; 425 °C in optB88-vdW; 150 °C in RPBE. That rate is an upper bound, and the pressure can be several powers of ten off, so any etching, onset or end of growth there is unsure."}, {"member": "RuH2(PF3)4", "note": "None up to 923 K in RPBE. With shared crowding, 623 K. Any metal from the precursor by itself grows at this compound face's rates, though it would soon cover the face, so such growth may be false.", "rev-vdW-DF2": 398.0, "r²SCAN+rVV10": 448.0, "optB88-vdW": 373.0}, {"member": "RuO4", "note": "None up to 923 K in rev-vdW-DF2, r²SCAN+rVV10, optB88-vdW and RPBE. RuO3 leaves as fast as its vapour pressure in the model allows at 425 to 450 °C in rev-vdW-DF2; 625 to 650 °C in r²SCAN+rVV10; 450 to 475 and 525 °C in optB88-vdW. That rate is an upper bound, and the pressure can be several powers of ten off, so any etching, onset or end of growth there is unsure. Near or below the simulated amounts of O*, DFT's layers rebuild the face or react, so their saturation is unsure, and a real face may go on reacting."}, {"member": "[RuCl2(CO)3]2", "note": "Any metal from the precursor by itself grows at this compound face's rates, though it would soon cover the face, so such growth may be false. The precursor's carbon has no sink in the model's main runs, so any that stays shuts the face, and limits the growth by assumption. A lack of deposition by the precursor alone, or a window's upper end, is therefore no sign that it's stable. In the other limit, if its carbon can also become graphite with no barrier, which may be too easy, the precursor alone first goes on depositing at 300 °C in rev-vdW-DF2. Only bare C atoms and chains become graphite, so any other fragments can jam the face, and delay that by over 100 K. RuCl3 (which is assumed to be as volatile as RuI3) leaves as fast as its vapour pressure in the model allows at 425 to 525 °C in rev-vdW-DF2; 375 to 625 °C in r²SCAN+rVV10; 425 to 500 °C in optB88-vdW. That rate is an upper bound, and the pressure can be several powers of ten off, so any etching, onset or end of growth there is unsure.", "rev-vdW-DF2": 573.0, "r²SCAN+rVV10": 648.0, "optB88-vdW": 598.0, "RPBE": 523.0}], "agreement": {"margin": 25.0, "all methods but RPBE": {"on_each_member's_sign": {"agree": 6, "disagree": 0}, "on_each_pair's_order": {"agree": 11, "disagree": 0, "too_close_to_tell": 4}}, "all methods": {"on_each_member's_sign": {"agree": 6, "disagree": 0}, "on_each_pair's_order": {"agree": 10, "disagree": 1, "too_close_to_tell": 4}}, "r²SCAN+rVV10 against rev-vdW-DF2": {"on_each_member's_sign": {"agree": 6, "disagree": 0}, "on_each_pair's_order": {"agree": 11, "disagree": 0, "too_close_to_tell": 4}, "mean_difference": 50.0, "mean_absolute_difference_as_percent_of_the_mean_size": 10.8, "mean_absolute_difference_in_changes_between_members_as_percent_of_their_mean_size": 30.8}, "optB88-vdW against rev-vdW-DF2": {"on_each_member's_sign": {"agree": 6, "disagree": 0}, "on_each_pair's_order": {"agree": 11, "disagree": 0, "too_close_to_tell": 4}, "mean_difference": -16.7, "mean_absolute_difference_as_percent_of_the_mean_size": 5.4, "mean_absolute_difference_in_changes_between_members_as_percent_of_their_mean_size": 34.6}, "RPBE against rev-vdW-DF2": {"on_each_member's_sign": {"agree": 5, "disagree": 0}, "on_each_pair's_order": {"agree": 8, "disagree": 1, "too_close_to_tell": 1}, "mean_difference": -15.0, "mean_absolute_difference_as_percent_of_the_mean_size": 17.8, "mean_absolute_difference_in_changes_between_members_as_percent_of_their_mean_size": 133.3}}}, {"quantity": "the lowest temperature at which one dose of the precursor by itself leaves a C atom a nm² in broken ligands, in K", "methods_and_checks": ["Our own mean-field simulations of thermal ALD on one face of the film, every 25 °C from 50 to 650 °C, with rate constants from plane-wave DFT: rev-vdW-DF2's structures and vibrations, and each functional's single points. Doses are 10 Pa of the precursor for 2 s and 100 Pa of each co-reactant for 10 s. optB88-vdW is close kin to rev-vdW-DF2, and RPBE has no dispersion, which can give a molecule a false barrier to landing. The model has only the film's own surface and buries free carbon only where a quantity says so, so it can miss the decomposition that ends a real window. It assumes that by-products never return, so that an uphill cycle can run, that a dose of Si or B limits itself, and that just one layer of a compound film can react in a cycle, and mixes freely. It also assumes that H and a co-reactant's own species don't crowd the precursor's, though in DFT's layers they do. Many windows rest on that, so a note gives rev-vdW-DF2's value with shared crowding where it differs. Each cycle has its own list of steps, whose choice can change a carbon-bearing precursor's growth hundreds of times, and decide whether there is any. A full layer can jam, since a step's products need their whole size in it, which can give a false lack of growth. Growth can be very sensitive to those sizes: making one residue 7% smaller cut one cycle's a hundredfold, and giving fragments that differ only in H their own sizes, in place of one, moved some onsets by over 200 K, in several functionals alike. Growth counts as the film's where it's near its composition, the precursor doesn't go on depositing with its residues, and no one foreign solid stays favoured, with over one atom a nm² of its foreign elements on the face, through all the doses (in unlimited growth, the precursor's) of the last cycle, or of most of the last ones where they swing. One usually is after some dose, so a real film may be impure. Growth doesn't count as self-limited where a longer dose of the precursor, or of a co-reactant with Al or Zn, was found to raise the deposit steeply, to several layers. All four functionals put every checked deposition from a halide, a carbonyl or RuO4 too far uphill, by about half of its enthalpy's mean size, so a lack of growth, or etching, may be false even where they agree. This model missed our pass mark against published processes (70% of each outcome right, and temperatures within 50 K, better than guessing their median and 75% in order). So did an earlier version, whose cases guided its changes. It ran at its own doses, on flat faces, and is fitted to no case, but wasn't built blind to any. Growth counted, self-limited or not, at any temperature that the paper tried, unless one foreign solid stayed favoured. The figures are rev-vdW-DF2's. Its new cases are too few for a pass. Of 6 processes that grew the metal, it grew it in 3, but all of those are just old cases with one more dose. In 6 that grew an oxide or a nitride, it grew no metal, but nothing else either. For 7 precursors, its temperatures of decomposition were a mean 219 K from the published ones (42% of the absolute temperature; +162 K with its sign), or 120 K (23%; +40 K) if their carbon can become graphite, against 85 K for guessing their median. Many of the published ones are only upper bounds, and one is disputed. On the old cases, which are no test of the changes, it grew the metal in 19 of the 24 that did (RPBE in 4, and rev-vdW-DF2 in 2 if every adsorbate crowds every other), and wrongly in 3 of the 11 that didn't. It was off by 78 K (16%; +58 K) in 18 lowest reported temperatures of growth, against 47 K for guessing, and by 267 K (50%; +255 K) in 8 of decomposition, or 126 K (24%; +37 K) with graphite, against 86 K. Temperatures outside 50 to 650 °C count as those ends, and without graphite 9 of the 15 precursors didn't decompose below 650 °C. Most of the processes that grew the metal burn the ligands of Ru, Rh or Ir, and none confirms the model's growth from a chloride, or of a silicide or an aluminide. The model also missed our pass mark on published processes for Co, Cu, Ni, Pt, W and four nitrides, with no silicide or aluminide among them. They were listed beforehand, but the model was then changed after runs on closely related cycles, and a few weren't calculated. In rev-vdW-DF2 it grew the metal in 13 of 15 that did (7 if every adsorbate crowds every other, and 4 in RPBE), though two of those were only a Cu precursor's own decomposition. The count stayed at 13 until more of nitrogen's steps were added, which made it 14, but that came after these results had been seen, so the gain is no test. It grew the metal in just 2 of 12 more that had been set aside as poorer tests. It grew a conducting nitride in 2 of 10 that did, and only from 450 °C. Of 28 that gave an oxide, another nitride or nothing, it wrongly grew the conductor in 11 (4 with that crowding), and nothing in 14. With O₂ or O₃ as the only co-reactant, all 12 processes of Co, Cu, Ni and W really gave oxides, but it gave the metal in 7. It was off by a mean 122 K (23% of the absolute temperature; +89 K with its sign) in 11 lowest reported temperatures of growth, most of all on the nitrides, against 79 K for guessing their median. In 11 temperatures of decomposition, many only bounds and none on Cu or Ni, it was off by 264 K (51%; +264 K), or 135 K (26%; +84 K) with graphite, against 66 K. Those figures count as 650 °C the 2 that didn't grow below that, and the 7 that didn't decompose (1 with graphite)."], "members": [{"member": "Ru(C6H6)(chd)", "note": "None up to 923 K in RPBE. Perhaps lower in rev-vdW-DF2, r²SCAN+rVV10 and optB88-vdW. The precursor's carbon has no sink in the model's main runs, so any that stays shuts the face, and limits the growth by assumption. A lack of deposition by the precursor alone, or a window's upper end, is therefore no sign that it's stable. In the other limit, if its carbon can also become graphite with no barrier, which may be too easy, the precursor alone first goes on depositing at 250 °C in rev-vdW-DF2. Only bare C atoms and chains become graphite, so any other fragments can jam the face, and delay that by over 100 K.", "rev-vdW-DF2": 323.0, "r²SCAN+rVV10": 323.0, "optB88-vdW": 323.0}, {"member": "Ru(CO)5", "note": "Any metal from the precursor by itself grows at this compound face's rates, though it would soon cover the face, so such growth may be false. The precursor's carbon has no sink in the model's main runs, so any that stays shuts the face, and limits the growth by assumption. A lack of deposition by the precursor alone, or a window's upper end, is therefore no sign that it's stable. In the other limit, if its carbon can also become graphite with no barrier, which may be too easy, the precursor alone first goes on depositing at 125 °C in rev-vdW-DF2. Only bare C atoms and chains become graphite, so any other fragments can jam the face, and delay that by over 100 K.", "rev-vdW-DF2": 673.0, "r²SCAN+rVV10": 698.0, "optB88-vdW": 673.0, "RPBE": 848.0}, {"member": "Ru(EtCp)2", "note": "None up to 923 K in RPBE. Perhaps lower in rev-vdW-DF2, r²SCAN+rVV10 and optB88-vdW. The precursor's carbon has no sink in the model's main runs, so any that stays shuts the face, and limits the growth by assumption. A lack of deposition by the precursor alone, or a window's upper end, is therefore no sign that it's stable. In the other limit, if its carbon can also become graphite with no barrier, which may be too easy, the precursor alone first goes on depositing at 225 °C in rev-vdW-DF2. Only bare C atoms and chains become graphite, so any other fragments can jam the face, and delay that by over 100 K.", "rev-vdW-DF2": 323.0, "r²SCAN+rVV10": 323.0, "optB88-vdW": 323.0}, {"member": "Ru(Me-amd)2(CO)2", "note": "Perhaps lower in rev-vdW-DF2, r²SCAN+rVV10, optB88-vdW and RPBE. As the precursor lands, a ligand already lets go of much of its hold on the metal, so its binding includes that, and its first barriers aren't those of the whole molecule. Whether a search finds such a form is partly chance, and can make similar precursors' binding differ by over 2 eV. The precursor's carbon has no sink in the model's main runs, so any that stays shuts the face, and limits the growth by assumption. A lack of deposition by the precursor alone, or a window's upper end, is therefore no sign that it's stable. In the other limit, if its carbon can also become graphite with no barrier, which may be too easy, the precursor alone first goes on depositing at 200 °C in rev-vdW-DF2. Only bare C atoms and chains become graphite, so any other fragments can jam the face, and delay that by over 100 K.", "rev-vdW-DF2": 323.0, "r²SCAN+rVV10": 323.0, "optB88-vdW": 323.0, "RPBE": 323.0}, {"member": "Ru(acac)2(CO)2", "note": "None up to 923 K in RPBE. Perhaps lower in rev-vdW-DF2, r²SCAN+rVV10 and optB88-vdW. The precursor's carbon has no sink in the model's main runs, so any that stays shuts the face, and limits the growth by assumption. A lack of deposition by the precursor alone, or a window's upper end, is therefore no sign that it's stable. In the other limit, if its carbon can also become graphite with no barrier, which may be too easy, the precursor alone first goes on depositing at 450 °C in rev-vdW-DF2. Only bare C atoms and chains become graphite, so any other fragments can jam the face, and delay that by over 100 K.", "rev-vdW-DF2": 323.0, "r²SCAN+rVV10": 323.0, "optB88-vdW": 323.0}, {"member": "Ru(acac)3", "note": "None up to 923 K in RPBE. Perhaps lower in rev-vdW-DF2, r²SCAN+rVV10 and optB88-vdW. As the precursor lands, a ligand already lets go of much of its hold on the metal, so its binding includes that, and its first barriers aren't those of the whole molecule. Whether a search finds such a form is partly chance, and can make similar precursors' binding differ by over 2 eV. The precursor's carbon has no sink in the model's main runs, so any that stays shuts the face, and limits the growth by assumption. A lack of deposition by the precursor alone, or a window's upper end, is therefore no sign that it's stable. In the other limit, if its carbon can also become graphite with no barrier, which may be too easy, the precursor alone first goes on depositing at 500 °C in rev-vdW-DF2. Only bare C atoms and chains become graphite, so any other fragments can jam the face, and delay that by over 100 K.", "rev-vdW-DF2": 323.0, "r²SCAN+rVV10": 323.0, "optB88-vdW": 323.0}, {"member": "Ru(chd)(CO)3", "note": "Perhaps lower in rev-vdW-DF2 and optB88-vdW. Any metal from the precursor by itself grows at this compound face's rates, though it would soon cover the face, so such growth may be false. The precursor's carbon has no sink in the model's main runs, so any that stays shuts the face, and limits the growth by assumption. A lack of deposition by the precursor alone, or a window's upper end, is therefore no sign that it's stable. In the other limit, if its carbon can also become graphite with no barrier, which may be too easy, the precursor alone first goes on depositing at 175 °C in rev-vdW-DF2. Only bare C atoms and chains become graphite, so any other fragments can jam the face, and delay that by over 100 K.", "rev-vdW-DF2": 323.0, "r²SCAN+rVV10": 348.0, "optB88-vdW": 323.0, "RPBE": 348.0}, {"member": "Ru(dmbd)(CO)3", "note": "The precursor's carbon has no sink in the model's main runs, so any that stays shuts the face, and limits the growth by assumption. A lack of deposition by the precursor alone, or a window's upper end, is therefore no sign that it's stable. In the other limit, if its carbon can also become graphite with no barrier, which may be too easy, the precursor alone first goes on depositing at 175 °C in rev-vdW-DF2. Only bare C atoms and chains become graphite, so any other fragments can jam the face, and delay that by over 100 K.", "rev-vdW-DF2": 423.0, "r²SCAN+rVV10": 423.0, "optB88-vdW": 448.0, "RPBE": 398.0}, {"member": "Ru(tmm)(CO)3", "note": "Perhaps lower in rev-vdW-DF2, r²SCAN+rVV10, optB88-vdW and RPBE. The precursor's carbon has no sink in the model's main runs, so any that stays shuts the face, and limits the growth by assumption. A lack of deposition by the precursor alone, or a window's upper end, is therefore no sign that it's stable. In the other limit, if its carbon can also become graphite with no barrier, which may be too easy, the precursor alone first goes on depositing at 150 °C in rev-vdW-DF2. Only bare C atoms and chains become graphite, so any other fragments can jam the face, and delay that by over 100 K.", "rev-vdW-DF2": 323.0, "r²SCAN+rVV10": 323.0, "optB88-vdW": 323.0, "RPBE": 323.0}, {"member": "Ru3(CO)12", "note": "Any metal from the precursor by itself grows at this compound face's rates, though it would soon cover the face, so such growth may be false. The precursor's carbon has no sink in the model's main runs, so any that stays shuts the face, and limits the growth by assumption. A lack of deposition by the precursor alone, or a window's upper end, is therefore no sign that it's stable. In the other limit, if its carbon can also become graphite with no barrier, which may be too easy, the precursor alone first goes on depositing at 150 °C in rev-vdW-DF2. Only bare C atoms and chains become graphite, so any other fragments can jam the face, and delay that by over 100 K.", "rev-vdW-DF2": 673.0, "r²SCAN+rVV10": 698.0, "optB88-vdW": 673.0, "RPBE": 848.0}, {"member": "RuCp2", "note": "None up to 923 K in RPBE. Perhaps lower in rev-vdW-DF2, r²SCAN+rVV10 and optB88-vdW. The precursor's carbon has no sink in the model's main runs, so any that stays shuts the face, and limits the growth by assumption. A lack of deposition by the precursor alone, or a window's upper end, is therefore no sign that it's stable. In the other limit, if its carbon can also become graphite with no barrier, which may be too easy, the precursor alone first goes on depositing at 250 °C in rev-vdW-DF2. Only bare C atoms and chains become graphite, so any other fragments can jam the face, and delay that by over 100 K.", "rev-vdW-DF2": 323.0, "r²SCAN+rVV10": 323.0, "optB88-vdW": 323.0}, {"member": "[RuCl2(CO)3]2", "note": "None up to 923 K in rev-vdW-DF2, r²SCAN+rVV10, optB88-vdW and RPBE. Any metal from the precursor by itself grows at this compound face's rates, though it would soon cover the face, so such growth may be false. The precursor's carbon has no sink in the model's main runs, so any that stays shuts the face, and limits the growth by assumption. A lack of deposition by the precursor alone, or a window's upper end, is therefore no sign that it's stable. In the other limit, if its carbon can also become graphite with no barrier, which may be too easy, the precursor alone first goes on depositing at 300 °C in rev-vdW-DF2. Only bare C atoms and chains become graphite, so any other fragments can jam the face, and delay that by over 100 K. RuCl3 (which is assumed to be as volatile as RuI3) leaves as fast as its vapour pressure in the model allows at 425 to 525 °C in rev-vdW-DF2; 375 to 625 °C in r²SCAN+rVV10; 425 to 500 °C in optB88-vdW. That rate is an upper bound, and the pressure can be several powers of ten off, so any etching, onset or end of growth there is unsure."}], "agreement": {"margin": 25.0, "all methods but RPBE": {"on_each_member's_sign": {"agree": 11, "disagree": 0}, "on_each_pair's_order": {"agree": 26, "disagree": 0, "too_close_to_tell": 29}}, "all methods": {"on_each_member's_sign": {"agree": 11, "disagree": 0}, "on_each_pair's_order": {"agree": 26, "disagree": 0, "too_close_to_tell": 29}}, "r²SCAN+rVV10 against rev-vdW-DF2": {"on_each_member's_sign": {"agree": 11, "disagree": 0}, "on_each_pair's_order": {"agree": 26, "disagree": 0, "too_close_to_tell": 29}, "mean_difference": 6.82, "mean_absolute_difference_as_percent_of_the_mean_size": 1.7, "mean_absolute_difference_in_changes_between_members_as_percent_of_their_mean_size": 8.7}, "optB88-vdW against rev-vdW-DF2": {"on_each_member's_sign": {"agree": 11, "disagree": 0}, "on_each_pair's_order": {"agree": 26, "disagree": 0, "too_close_to_tell": 29}, "mean_difference": 2.27, "mean_absolute_difference_as_percent_of_the_mean_size": 0.6, "mean_absolute_difference_in_changes_between_members_as_percent_of_their_mean_size": 3.6}, "RPBE against rev-vdW-DF2": {"on_each_member's_sign": {"agree": 6, "disagree": 0}, "on_each_pair's_order": {"agree": 11, "disagree": 0, "too_close_to_tell": 4}, "mean_difference": 58.3, "mean_absolute_difference_as_percent_of_the_mean_size": 14.6, "mean_absolute_difference_in_changes_between_members_as_percent_of_their_mean_size": 53.4}}}, {"quantity": "the lowest temperature at which the precursor by itself goes on depositing if its carbon can also become graphite with no barrier, in K", "methods_and_checks": ["Our own mean-field simulations of thermal ALD on one face of the film, every 25 °C from 50 to 650 °C, with rate constants from plane-wave DFT: rev-vdW-DF2's structures and vibrations, and each functional's single points. Doses are 10 Pa of the precursor for 2 s and 100 Pa of each co-reactant for 10 s. optB88-vdW is close kin to rev-vdW-DF2, and RPBE has no dispersion, which can give a molecule a false barrier to landing. The model has only the film's own surface and buries free carbon only where a quantity says so, so it can miss the decomposition that ends a real window. It assumes that by-products never return, so that an uphill cycle can run, that a dose of Si or B limits itself, and that just one layer of a compound film can react in a cycle, and mixes freely. It also assumes that H and a co-reactant's own species don't crowd the precursor's, though in DFT's layers they do. Many windows rest on that, so a note gives rev-vdW-DF2's value with shared crowding where it differs. Each cycle has its own list of steps, whose choice can change a carbon-bearing precursor's growth hundreds of times, and decide whether there is any. A full layer can jam, since a step's products need their whole size in it, which can give a false lack of growth. Growth can be very sensitive to those sizes: making one residue 7% smaller cut one cycle's a hundredfold, and giving fragments that differ only in H their own sizes, in place of one, moved some onsets by over 200 K, in several functionals alike. Growth counts as the film's where it's near its composition, the precursor doesn't go on depositing with its residues, and no one foreign solid stays favoured, with over one atom a nm² of its foreign elements on the face, through all the doses (in unlimited growth, the precursor's) of the last cycle, or of most of the last ones where they swing. One usually is after some dose, so a real film may be impure. Growth doesn't count as self-limited where a longer dose of the precursor, or of a co-reactant with Al or Zn, was found to raise the deposit steeply, to several layers. All four functionals put every checked deposition from a halide, a carbonyl or RuO4 too far uphill, by about half of its enthalpy's mean size, so a lack of growth, or etching, may be false even where they agree. This model missed our pass mark against published processes (70% of each outcome right, and temperatures within 50 K, better than guessing their median and 75% in order). So did an earlier version, whose cases guided its changes. It ran at its own doses, on flat faces, and is fitted to no case, but wasn't built blind to any. Growth counted, self-limited or not, at any temperature that the paper tried, unless one foreign solid stayed favoured. The figures are rev-vdW-DF2's. Its new cases are too few for a pass. Of 6 processes that grew the metal, it grew it in 3, but all of those are just old cases with one more dose. In 6 that grew an oxide or a nitride, it grew no metal, but nothing else either. For 7 precursors, its temperatures of decomposition were a mean 219 K from the published ones (42% of the absolute temperature; +162 K with its sign), or 120 K (23%; +40 K) if their carbon can become graphite, against 85 K for guessing their median. Many of the published ones are only upper bounds, and one is disputed. On the old cases, which are no test of the changes, it grew the metal in 19 of the 24 that did (RPBE in 4, and rev-vdW-DF2 in 2 if every adsorbate crowds every other), and wrongly in 3 of the 11 that didn't. It was off by 78 K (16%; +58 K) in 18 lowest reported temperatures of growth, against 47 K for guessing, and by 267 K (50%; +255 K) in 8 of decomposition, or 126 K (24%; +37 K) with graphite, against 86 K. Temperatures outside 50 to 650 °C count as those ends, and without graphite 9 of the 15 precursors didn't decompose below 650 °C. Most of the processes that grew the metal burn the ligands of Ru, Rh or Ir, and none confirms the model's growth from a chloride, or of a silicide or an aluminide. The model also missed our pass mark on published processes for Co, Cu, Ni, Pt, W and four nitrides, with no silicide or aluminide among them. They were listed beforehand, but the model was then changed after runs on closely related cycles, and a few weren't calculated. In rev-vdW-DF2 it grew the metal in 13 of 15 that did (7 if every adsorbate crowds every other, and 4 in RPBE), though two of those were only a Cu precursor's own decomposition. The count stayed at 13 until more of nitrogen's steps were added, which made it 14, but that came after these results had been seen, so the gain is no test. It grew the metal in just 2 of 12 more that had been set aside as poorer tests. It grew a conducting nitride in 2 of 10 that did, and only from 450 °C. Of 28 that gave an oxide, another nitride or nothing, it wrongly grew the conductor in 11 (4 with that crowding), and nothing in 14. With O₂ or O₃ as the only co-reactant, all 12 processes of Co, Cu, Ni and W really gave oxides, but it gave the metal in 7. It was off by a mean 122 K (23% of the absolute temperature; +89 K with its sign) in 11 lowest reported temperatures of growth, most of all on the nitrides, against 79 K for guessing their median. In 11 temperatures of decomposition, many only bounds and none on Cu or Ni, it was off by 264 K (51%; +264 K), or 135 K (26%; +84 K) with graphite, against 66 K. Those figures count as 650 °C the 2 that didn't grow below that, and the 7 that didn't decompose (1 with graphite)."], "members": [{"member": "Ru(C6H6)(chd)", "note": "No temperature can be given in RPBE. With shared crowding, 598 K. The precursor's carbon has no sink in the model's main runs, so any that stays shuts the face, and limits the growth by assumption. A lack of deposition by the precursor alone, or a window's upper end, is therefore no sign that it's stable. In the other limit, if its carbon can also become graphite with no barrier, which may be too easy, the precursor alone first goes on depositing at 250 °C in rev-vdW-DF2. Only bare C atoms and chains become graphite, so any other fragments can jam the face, and delay that by over 100 K.", "rev-vdW-DF2": 523.0, "r²SCAN+rVV10": 473.0, "optB88-vdW": 573.0}, {"member": "Ru(CO)5", "note": "Perhaps lower in RPBE. Any metal from the precursor by itself grows at this compound face's rates, though it would soon cover the face, so such growth may be false. The precursor's carbon has no sink in the model's main runs, so any that stays shuts the face, and limits the growth by assumption. A lack of deposition by the precursor alone, or a window's upper end, is therefore no sign that it's stable. In the other limit, if its carbon can also become graphite with no barrier, which may be too easy, the precursor alone first goes on depositing at 125 °C in rev-vdW-DF2. Only bare C atoms and chains become graphite, so any other fragments can jam the face, and delay that by over 100 K.", "rev-vdW-DF2": 398.0, "r²SCAN+rVV10": 423.0, "optB88-vdW": 373.0, "RPBE": 323.0}, {"member": "Ru(EtCp)2", "note": "No temperature can be given in RPBE. The precursor's carbon has no sink in the model's main runs, so any that stays shuts the face, and limits the growth by assumption. A lack of deposition by the precursor alone, or a window's upper end, is therefore no sign that it's stable. In the other limit, if its carbon can also become graphite with no barrier, which may be too easy, the precursor alone first goes on depositing at 225 °C in rev-vdW-DF2. Only bare C atoms and chains become graphite, so any other fragments can jam the face, and delay that by over 100 K.", "rev-vdW-DF2": 498.0, "r²SCAN+rVV10": 573.0, "optB88-vdW": 498.0}, {"member": "Ru(Me-amd)2(CO)2", "note": "No temperature can be given in RPBE. As the precursor lands, a ligand already lets go of much of its hold on the metal, so its binding includes that, and its first barriers aren't those of the whole molecule. Whether a search finds such a form is partly chance, and can make similar precursors' binding differ by over 2 eV. The precursor's carbon has no sink in the model's main runs, so any that stays shuts the face, and limits the growth by assumption. A lack of deposition by the precursor alone, or a window's upper end, is therefore no sign that it's stable. In the other limit, if its carbon can also become graphite with no barrier, which may be too easy, the precursor alone first goes on depositing at 200 °C in rev-vdW-DF2. Only bare C atoms and chains become graphite, so any other fragments can jam the face, and delay that by over 100 K.", "rev-vdW-DF2": 473.0, "r²SCAN+rVV10": 498.0, "optB88-vdW": 473.0}, {"member": "Ru(acac)2(CO)2", "note": "No temperature can be given in RPBE. With shared crowding, 698 K. The precursor's carbon has no sink in the model's main runs, so any that stays shuts the face, and limits the growth by assumption. A lack of deposition by the precursor alone, or a window's upper end, is therefore no sign that it's stable. In the other limit, if its carbon can also become graphite with no barrier, which may be too easy, the precursor alone first goes on depositing at 450 °C in rev-vdW-DF2. Only bare C atoms and chains become graphite, so any other fragments can jam the face, and delay that by over 100 K.", "rev-vdW-DF2": 723.0, "r²SCAN+rVV10": 773.0, "optB88-vdW": 773.0}, {"member": "Ru(acac)3", "note": "No temperature can be given in RPBE. With shared crowding, 698 K. As the precursor lands, a ligand already lets go of much of its hold on the metal, so its binding includes that, and its first barriers aren't those of the whole molecule. Whether a search finds such a form is partly chance, and can make similar precursors' binding differ by over 2 eV. The precursor's carbon has no sink in the model's main runs, so any that stays shuts the face, and limits the growth by assumption. A lack of deposition by the precursor alone, or a window's upper end, is therefore no sign that it's stable. In the other limit, if its carbon can also become graphite with no barrier, which may be too easy, the precursor alone first goes on depositing at 500 °C in rev-vdW-DF2. Only bare C atoms and chains become graphite, so any other fragments can jam the face, and delay that by over 100 K.", "rev-vdW-DF2": 773.0, "r²SCAN+rVV10": 748.0, "optB88-vdW": 798.0}, {"member": "Ru(chd)(CO)3", "note": "Any metal from the precursor by itself grows at this compound face's rates, though it would soon cover the face, so such growth may be false. The precursor's carbon has no sink in the model's main runs, so any that stays shuts the face, and limits the growth by assumption. A lack of deposition by the precursor alone, or a window's upper end, is therefore no sign that it's stable. In the other limit, if its carbon can also become graphite with no barrier, which may be too easy, the precursor alone first goes on depositing at 175 °C in rev-vdW-DF2. Only bare C atoms and chains become graphite, so any other fragments can jam the face, and delay that by over 100 K.", "rev-vdW-DF2": 448.0, "r²SCAN+rVV10": 473.0, "optB88-vdW": 423.0, "RPBE": 448.0}, {"member": "Ru(dmbd)(CO)3", "note": "The precursor's carbon has no sink in the model's main runs, so any that stays shuts the face, and limits the growth by assumption. A lack of deposition by the precursor alone, or a window's upper end, is therefore no sign that it's stable. In the other limit, if its carbon can also become graphite with no barrier, which may be too easy, the precursor alone first goes on depositing at 175 °C in rev-vdW-DF2. Only bare C atoms and chains become graphite, so any other fragments can jam the face, and delay that by over 100 K.", "rev-vdW-DF2": 448.0, "r²SCAN+rVV10": 473.0, "optB88-vdW": 448.0, "RPBE": 523.0}, {"member": "Ru(tmm)(CO)3", "note": "With shared crowding, 448 K. The precursor's carbon has no sink in the model's main runs, so any that stays shuts the face, and limits the growth by assumption. A lack of deposition by the precursor alone, or a window's upper end, is therefore no sign that it's stable. In the other limit, if its carbon can also become graphite with no barrier, which may be too easy, the precursor alone first goes on depositing at 150 °C in rev-vdW-DF2. Only bare C atoms and chains become graphite, so any other fragments can jam the face, and delay that by over 100 K.", "rev-vdW-DF2": 423.0, "r²SCAN+rVV10": 423.0, "optB88-vdW": 423.0, "RPBE": 423.0}, {"member": "Ru3(CO)12", "note": "Perhaps lower in RPBE. Any metal from the precursor by itself grows at this compound face's rates, though it would soon cover the face, so such growth may be false. The precursor's carbon has no sink in the model's main runs, so any that stays shuts the face, and limits the growth by assumption. A lack of deposition by the precursor alone, or a window's upper end, is therefore no sign that it's stable. In the other limit, if its carbon can also become graphite with no barrier, which may be too easy, the precursor alone first goes on depositing at 150 °C in rev-vdW-DF2. Only bare C atoms and chains become graphite, so any other fragments can jam the face, and delay that by over 100 K.", "rev-vdW-DF2": 423.0, "r²SCAN+rVV10": 473.0, "optB88-vdW": 398.0, "RPBE": 323.0}, {"member": "RuCp2", "note": "No temperature can be given in RPBE. The precursor's carbon has no sink in the model's main runs, so any that stays shuts the face, and limits the growth by assumption. A lack of deposition by the precursor alone, or a window's upper end, is therefore no sign that it's stable. In the other limit, if its carbon can also become graphite with no barrier, which may be too easy, the precursor alone first goes on depositing at 250 °C in rev-vdW-DF2. Only bare C atoms and chains become graphite, so any other fragments can jam the face, and delay that by over 100 K.", "rev-vdW-DF2": 523.0, "r²SCAN+rVV10": 548.0, "optB88-vdW": 548.0}, {"member": "[RuCl2(CO)3]2", "note": "Any metal from the precursor by itself grows at this compound face's rates, though it would soon cover the face, so such growth may be false. The precursor's carbon has no sink in the model's main runs, so any that stays shuts the face, and limits the growth by assumption. A lack of deposition by the precursor alone, or a window's upper end, is therefore no sign that it's stable. In the other limit, if its carbon can also become graphite with no barrier, which may be too easy, the precursor alone first goes on depositing at 300 °C in rev-vdW-DF2. Only bare C atoms and chains become graphite, so any other fragments can jam the face, and delay that by over 100 K. RuCl3 (which is assumed to be as volatile as RuI3) leaves as fast as its vapour pressure in the model allows at 425 to 525 °C in rev-vdW-DF2; 375 to 625 °C in r²SCAN+rVV10; 425 to 500 °C in optB88-vdW. That rate is an upper bound, and the pressure can be several powers of ten off, so any etching, onset or end of growth there is unsure.", "rev-vdW-DF2": 573.0, "r²SCAN+rVV10": 648.0, "optB88-vdW": 598.0, "RPBE": 523.0}], "agreement": {"margin": 25.0, "all methods but RPBE": {"on_each_member's_sign": {"agree": 12, "disagree": 0}, "on_each_pair's_order": {"agree": 45, "disagree": 1, "too_close_to_tell": 20}}, "all methods": {"on_each_member's_sign": {"agree": 12, "disagree": 0}, "on_each_pair's_order": {"agree": 44, "disagree": 2, "too_close_to_tell": 20}}, "r²SCAN+rVV10 against rev-vdW-DF2": {"on_each_member's_sign": {"agree": 12, "disagree": 0}, "on_each_pair's_order": {"agree": 46, "disagree": 0, "too_close_to_tell": 20}, "mean_difference": 25.0, "mean_absolute_difference_as_percent_of_the_mean_size": 7.2, "mean_absolute_difference_in_changes_between_members_as_percent_of_their_mean_size": 32.4}, "optB88-vdW against rev-vdW-DF2": {"on_each_member's_sign": {"agree": 12, "disagree": 0}, "on_each_pair's_order": {"agree": 50, "disagree": 0, "too_close_to_tell": 16}, "mean_difference": 8.33, "mean_absolute_difference_as_percent_of_the_mean_size": 4.0, "mean_absolute_difference_in_changes_between_members_as_percent_of_their_mean_size": 24.1}, "RPBE against rev-vdW-DF2": {"on_each_member's_sign": {"agree": 6, "disagree": 0}, "on_each_pair's_order": {"agree": 6, "disagree": 0, "too_close_to_tell": 9}, "mean_difference": -25.0, "mean_absolute_difference_as_percent_of_the_mean_size": 11.1, "mean_absolute_difference_in_changes_between_members_as_percent_of_their_mean_size": 117.9}}}, {"quantity": "the width of the film's window of self-limited growth up to 400 °C, in K (25 for each temperature in it)", "methods_and_checks": ["Our own mean-field simulations of thermal ALD on one face of the film, every 25 °C from 50 to 650 °C, with rate constants from plane-wave DFT: rev-vdW-DF2's structures and vibrations, and each functional's single points. Doses are 10 Pa of the precursor for 2 s and 100 Pa of each co-reactant for 10 s. optB88-vdW is close kin to rev-vdW-DF2, and RPBE has no dispersion, which can give a molecule a false barrier to landing. The model has only the film's own surface and buries free carbon only where a quantity says so, so it can miss the decomposition that ends a real window. It assumes that by-products never return, so that an uphill cycle can run, that a dose of Si or B limits itself, and that just one layer of a compound film can react in a cycle, and mixes freely. It also assumes that H and a co-reactant's own species don't crowd the precursor's, though in DFT's layers they do. Many windows rest on that, so a note gives rev-vdW-DF2's value with shared crowding where it differs. Each cycle has its own list of steps, whose choice can change a carbon-bearing precursor's growth hundreds of times, and decide whether there is any. A full layer can jam, since a step's products need their whole size in it, which can give a false lack of growth. Growth can be very sensitive to those sizes: making one residue 7% smaller cut one cycle's a hundredfold, and giving fragments that differ only in H their own sizes, in place of one, moved some onsets by over 200 K, in several functionals alike. Growth counts as the film's where it's near its composition, the precursor doesn't go on depositing with its residues, and no one foreign solid stays favoured, with over one atom a nm² of its foreign elements on the face, through all the doses (in unlimited growth, the precursor's) of the last cycle, or of most of the last ones where they swing. One usually is after some dose, so a real film may be impure. Growth doesn't count as self-limited where a longer dose of the precursor, or of a co-reactant with Al or Zn, was found to raise the deposit steeply, to several layers. All four functionals put every checked deposition from a halide, a carbonyl or RuO4 too far uphill, by about half of its enthalpy's mean size, so a lack of growth, or etching, may be false even where they agree. This model missed our pass mark against published processes (70% of each outcome right, and temperatures within 50 K, better than guessing their median and 75% in order). So did an earlier version, whose cases guided its changes. It ran at its own doses, on flat faces, and is fitted to no case, but wasn't built blind to any. Growth counted, self-limited or not, at any temperature that the paper tried, unless one foreign solid stayed favoured. The figures are rev-vdW-DF2's. Its new cases are too few for a pass. Of 6 processes that grew the metal, it grew it in 3, but all of those are just old cases with one more dose. In 6 that grew an oxide or a nitride, it grew no metal, but nothing else either. For 7 precursors, its temperatures of decomposition were a mean 219 K from the published ones (42% of the absolute temperature; +162 K with its sign), or 120 K (23%; +40 K) if their carbon can become graphite, against 85 K for guessing their median. Many of the published ones are only upper bounds, and one is disputed. On the old cases, which are no test of the changes, it grew the metal in 19 of the 24 that did (RPBE in 4, and rev-vdW-DF2 in 2 if every adsorbate crowds every other), and wrongly in 3 of the 11 that didn't. It was off by 78 K (16%; +58 K) in 18 lowest reported temperatures of growth, against 47 K for guessing, and by 267 K (50%; +255 K) in 8 of decomposition, or 126 K (24%; +37 K) with graphite, against 86 K. Temperatures outside 50 to 650 °C count as those ends, and without graphite 9 of the 15 precursors didn't decompose below 650 °C. Most of the processes that grew the metal burn the ligands of Ru, Rh or Ir, and none confirms the model's growth from a chloride, or of a silicide or an aluminide. The model also missed our pass mark on published processes for Co, Cu, Ni, Pt, W and four nitrides, with no silicide or aluminide among them. They were listed beforehand, but the model was then changed after runs on closely related cycles, and a few weren't calculated. In rev-vdW-DF2 it grew the metal in 13 of 15 that did (7 if every adsorbate crowds every other, and 4 in RPBE), though two of those were only a Cu precursor's own decomposition. The count stayed at 13 until more of nitrogen's steps were added, which made it 14, but that came after these results had been seen, so the gain is no test. It grew the metal in just 2 of 12 more that had been set aside as poorer tests. It grew a conducting nitride in 2 of 10 that did, and only from 450 °C. Of 28 that gave an oxide, another nitride or nothing, it wrongly grew the conductor in 11 (4 with that crowding), and nothing in 14. With O₂ or O₃ as the only co-reactant, all 12 processes of Co, Cu, Ni and W really gave oxides, but it gave the metal in 7. It was off by a mean 122 K (23% of the absolute temperature; +89 K with its sign) in 11 lowest reported temperatures of growth, most of all on the nitrides, against 79 K for guessing their median. In 11 temperatures of decomposition, many only bounds and none on Cu or Ni, it was off by 264 K (51%; +264 K), or 135 K (26%; +84 K) with graphite, against 66 K. Those figures count as 650 °C the 2 that didn't grow below that, and the 7 that didn't decompose (1 with graphite)."], "members": [{"member": "Ru(C6H6)(chd)", "note": "The precursor's carbon has no sink in the model's main runs, so any that stays shuts the face, and limits the growth by assumption. A lack of deposition by the precursor alone, or a window's upper end, is therefore no sign that it's stable. In the other limit, if its carbon can also become graphite with no barrier, which may be too easy, the precursor alone first goes on depositing at 250 °C in rev-vdW-DF2. Only bare C atoms and chains become graphite, so any other fragments can jam the face, and delay that by over 100 K. At 300 °C in r²SCAN+rVV10 the cycles don't settle, but swing, and their mean is given. Such swings need the model's uniform layer, and may not be real. In rev-vdW-DF2 at 375 °C a dose converts or removes nearly all of the main solid in the one layer within reach, so with a deeper reach it might go on.", "rev-vdW-DF2": 0.0, "r²SCAN+rVV10": 0.0, "optB88-vdW": 0.0, "RPBE": 0.0}, {"member": "Ru(CO)5", "note": "Any metal from the precursor by itself grows at this compound face's rates, though it would soon cover the face, so such growth may be false. The precursor's carbon has no sink in the model's main runs, so any that stays shuts the face, and limits the growth by assumption. A lack of deposition by the precursor alone, or a window's upper end, is therefore no sign that it's stable. In the other limit, if its carbon can also become graphite with no barrier, which may be too easy, the precursor alone first goes on depositing at 125 °C in rev-vdW-DF2. Only bare C atoms and chains become graphite, so any other fragments can jam the face, and delay that by over 100 K.", "rev-vdW-DF2": 0.0, "r²SCAN+rVV10": 0.0, "optB88-vdW": 0.0, "RPBE": 0.0}, {"member": "Ru(EtCp)2", "note": "The precursor's carbon has no sink in the model's main runs, so any that stays shuts the face, and limits the growth by assumption. A lack of deposition by the precursor alone, or a window's upper end, is therefore no sign that it's stable. In the other limit, if its carbon can also become graphite with no barrier, which may be too easy, the precursor alone first goes on depositing at 225 °C in rev-vdW-DF2. Only bare C atoms and chains become graphite, so any other fragments can jam the face, and delay that by over 100 K. At 275 to 300 °C in optB88-vdW the cycles don't settle, but swing, and their mean is given. Such swings need the model's uniform layer, and may not be real.", "rev-vdW-DF2": 0.0, "r²SCAN+rVV10": 0.0, "optB88-vdW": 0.0, "RPBE": 0.0}, {"member": "Ru(Me-amd)2(CO)2", "note": "As the precursor lands, a ligand already lets go of much of its hold on the metal, so its binding includes that, and its first barriers aren't those of the whole molecule. Whether a search finds such a form is partly chance, and can make similar precursors' binding differ by over 2 eV. The precursor's carbon has no sink in the model's main runs, so any that stays shuts the face, and limits the growth by assumption. A lack of deposition by the precursor alone, or a window's upper end, is therefore no sign that it's stable. In the other limit, if its carbon can also become graphite with no barrier, which may be too easy, the precursor alone first goes on depositing at 200 °C in rev-vdW-DF2. Only bare C atoms and chains become graphite, so any other fragments can jam the face, and delay that by over 100 K.", "rev-vdW-DF2": 0.0, "r²SCAN+rVV10": 0.0, "optB88-vdW": 0.0, "RPBE": 0.0}, {"member": "Ru(acac)2(CO)2", "note": "With shared crowding, 75 K. The precursor's carbon has no sink in the model's main runs, so any that stays shuts the face, and limits the growth by assumption. A lack of deposition by the precursor alone, or a window's upper end, is therefore no sign that it's stable. In the other limit, if its carbon can also become graphite with no barrier, which may be too easy, the precursor alone first goes on depositing at 450 °C in rev-vdW-DF2. Only bare C atoms and chains become graphite, so any other fragments can jam the face, and delay that by over 100 K. In rev-vdW-DF2 at 375 °C a dose converts or removes nearly all of the main solid in the one layer within reach, so with a deeper reach it might go on.", "rev-vdW-DF2": 0.0, "r²SCAN+rVV10": 0.0, "optB88-vdW": 0.0, "RPBE": 0.0}, {"member": "Ru(acac)3", "note": "With shared crowding, 50 K. As the precursor lands, a ligand already lets go of much of its hold on the metal, so its binding includes that, and its first barriers aren't those of the whole molecule. Whether a search finds such a form is partly chance, and can make similar precursors' binding differ by over 2 eV. The precursor's carbon has no sink in the model's main runs, so any that stays shuts the face, and limits the growth by assumption. A lack of deposition by the precursor alone, or a window's upper end, is therefore no sign that it's stable. In the other limit, if its carbon can also become graphite with no barrier, which may be too easy, the precursor alone first goes on depositing at 500 °C in rev-vdW-DF2. Only bare C atoms and chains become graphite, so any other fragments can jam the face, and delay that by over 100 K. At 275 °C in optB88-vdW the cycles don't settle, but swing, and their mean is given. Such swings need the model's uniform layer, and may not be real.", "rev-vdW-DF2": 0.0, "r²SCAN+rVV10": 0.0, "optB88-vdW": 25.0, "RPBE": 0.0}, {"member": "Ru(chd)(CO)3", "note": "Any metal from the precursor by itself grows at this compound face's rates, though it would soon cover the face, so such growth may be false. The precursor's carbon has no sink in the model's main runs, so any that stays shuts the face, and limits the growth by assumption. A lack of deposition by the precursor alone, or a window's upper end, is therefore no sign that it's stable. In the other limit, if its carbon can also become graphite with no barrier, which may be too easy, the precursor alone first goes on depositing at 175 °C in rev-vdW-DF2. Only bare C atoms and chains become graphite, so any other fragments can jam the face, and delay that by over 100 K. ", "rev-vdW-DF2": 0.0, "r²SCAN+rVV10": 0.0, "optB88-vdW": 0.0, "RPBE": 0.0}, {"member": "Ru(dmbd)(CO)3", "note": "The precursor's carbon has no sink in the model's main runs, so any that stays shuts the face, and limits the growth by assumption. A lack of deposition by the precursor alone, or a window's upper end, is therefore no sign that it's stable. In the other limit, if its carbon can also become graphite with no barrier, which may be too easy, the precursor alone first goes on depositing at 175 °C in rev-vdW-DF2. Only bare C atoms and chains become graphite, so any other fragments can jam the face, and delay that by over 100 K. In rev-vdW-DF2 at 400 °C a dose converts or removes nearly all of the main solid in the one layer within reach, so with a deeper reach it might go on.", "rev-vdW-DF2": 0.0, "r²SCAN+rVV10": 0.0, "optB88-vdW": 0.0, "RPBE": 0.0}, {"member": "Ru(tmm)(CO)3", "note": "The precursor's carbon has no sink in the model's main runs, so any that stays shuts the face, and limits the growth by assumption. A lack of deposition by the precursor alone, or a window's upper end, is therefore no sign that it's stable. In the other limit, if its carbon can also become graphite with no barrier, which may be too easy, the precursor alone first goes on depositing at 150 °C in rev-vdW-DF2. Only bare C atoms and chains become graphite, so any other fragments can jam the face, and delay that by over 100 K.", "rev-vdW-DF2": 0.0, "r²SCAN+rVV10": 0.0, "optB88-vdW": 0.0, "RPBE": 0.0}, {"member": "Ru3(CO)12", "note": "Any metal from the precursor by itself grows at this compound face's rates, though it would soon cover the face, so such growth may be false. The precursor's carbon has no sink in the model's main runs, so any that stays shuts the face, and limits the growth by assumption. A lack of deposition by the precursor alone, or a window's upper end, is therefore no sign that it's stable. In the other limit, if its carbon can also become graphite with no barrier, which may be too easy, the precursor alone first goes on depositing at 150 °C in rev-vdW-DF2. Only bare C atoms and chains become graphite, so any other fragments can jam the face, and delay that by over 100 K.", "rev-vdW-DF2": 0.0, "r²SCAN+rVV10": 0.0, "optB88-vdW": 0.0, "RPBE": 0.0}, {"member": "RuCl4", "note": "With shared crowding, 0 K. At 325 °C rev-vdW-DF2 favours solid C after Al(N(CH3)2)3, by 1.22 eV an atom; and AlN after H2, by 0.78 eV an atom. The model keeps such atoms on top, for another dose to remove, so a real film may be less pure, or that solid. Any metal from the precursor by itself grows at this compound face's rates, though it would soon cover the face, so such growth may be false. RuCl3 (which is assumed to be as volatile as RuI3) leaves as fast as its vapour pressure in the model allows at 400 to 600 °C in rev-vdW-DF2; 350 to 600 °C in r²SCAN+rVV10; 425 to 650 °C in optB88-vdW. That rate is an upper bound, and the pressure can be several powers of ten off, so any etching, onset or end of growth there is unsure. Each functional takes free RuCl4 at its own lowest spin, with 0 unpaired electrons in rev-vdW-DF2, but 4 in r²SCAN+rVV10. On the face they all began from rev-vdW-DF2's spin, so one that favours another may bind it too weakly, by up to several tenths of an eV. In rev-vdW-DF2 at 325 °C more of the metal goes into Ru2Al3 than into RuAl. It counts as the film because the whole deposit is within 9 at.% of its composition. In rev-vdW-DF2 at 275 to 400 °C a dose converts or removes nearly all of the main solid in the one layer within reach, so with a deeper reach it might go on.", "rev-vdW-DF2": 50.0, "r²SCAN+rVV10": 25.0, "optB88-vdW": 75.0, "RPBE": 0.0}, {"member": "RuCp2", "note": "The precursor's carbon has no sink in the model's main runs, so any that stays shuts the face, and limits the growth by assumption. A lack of deposition by the precursor alone, or a window's upper end, is therefore no sign that it's stable. In the other limit, if its carbon can also become graphite with no barrier, which may be too easy, the precursor alone first goes on depositing at 250 °C in rev-vdW-DF2. Only bare C atoms and chains become graphite, so any other fragments can jam the face, and delay that by over 100 K. At 275 °C in rev-vdW-DF2; 300 °C in optB88-vdW the cycles don't settle, but swing, and their mean is given. Such swings need the model's uniform layer, and may not be real.", "rev-vdW-DF2": 0.0, "r²SCAN+rVV10": 0.0, "optB88-vdW": 0.0, "RPBE": 0.0}, {"member": "RuF5", "note": "AlF or AlF3 or RuF4 (which is assumed to be as volatile as RhF4) leaves as fast as its vapour pressure in the model allows at 100 to 125 and 375 to 500 °C in rev-vdW-DF2; 175 to 200, 425 and 475 to 650 °C in r²SCAN+rVV10; 150 to 175 and 400 to 550 °C in optB88-vdW; 150 °C in RPBE. That rate is an upper bound, and the pressure can be several powers of ten off, so any etching, onset or end of growth there is unsure. In rev-vdW-DF2 at 325 to 400 °C a dose converts or removes nearly all of the main solid in the one layer within reach, so with a deeper reach it might go on.", "rev-vdW-DF2": 0.0, "r²SCAN+rVV10": 0.0, "optB88-vdW": 0.0, "RPBE": 0.0}, {"member": "RuH2(PF3)4", "note": "Any metal from the precursor by itself grows at this compound face's rates, though it would soon cover the face, so such growth may be false.", "rev-vdW-DF2": 0.0, "r²SCAN+rVV10": 0.0, "optB88-vdW": 0.0, "RPBE": 0.0}, {"member": "RuO4", "note": "RuO3 leaves as fast as its vapour pressure in the model allows at 425 to 450 °C in rev-vdW-DF2; 625 to 650 °C in r²SCAN+rVV10; 450 to 475 and 525 °C in optB88-vdW. That rate is an upper bound, and the pressure can be several powers of ten off, so any etching, onset or end of growth there is unsure. Near or below the simulated amounts of O*, DFT's layers rebuild the face or react, so their saturation is unsure, and a real face may go on reacting.", "rev-vdW-DF2": 0.0, "r²SCAN+rVV10": 0.0, "optB88-vdW": 0.0, "RPBE": 0.0}, {"member": "[RuCl2(CO)3]2", "note": "With shared crowding, 0 K. At 325 °C rev-vdW-DF2 favours solid C after Al(N(CH3)2)3, by 1.22 eV an atom; and AlN after H2, by 0.77 eV an atom. The model keeps such atoms on top, for another dose to remove, so a real film may be less pure, or that solid. Any metal from the precursor by itself grows at this compound face's rates, though it would soon cover the face, so such growth may be false. The precursor's carbon has no sink in the model's main runs, so any that stays shuts the face, and limits the growth by assumption. A lack of deposition by the precursor alone, or a window's upper end, is therefore no sign that it's stable. In the other limit, if its carbon can also become graphite with no barrier, which may be too easy, the precursor alone first goes on depositing at 300 °C in rev-vdW-DF2. Only bare C atoms and chains become graphite, so any other fragments can jam the face, and delay that by over 100 K. RuCl3 (which is assumed to be as volatile as RuI3) leaves as fast as its vapour pressure in the model allows at 425 to 525 °C in rev-vdW-DF2; 375 to 625 °C in r²SCAN+rVV10; 425 to 500 °C in optB88-vdW. That rate is an upper bound, and the pressure can be several powers of ten off, so any etching, onset or end of growth there is unsure. At 300 °C in rev-vdW-DF2; 375 °C in r²SCAN+rVV10; 75 and 275 °C in optB88-vdW the cycles don't settle, but swing, and their mean is given. Such swings need the model's uniform layer, and may not be real. In rev-vdW-DF2 at 275 to 400 °C a dose converts or removes nearly all of the main solid in the one layer within reach, so with a deeper reach it might go on.", "rev-vdW-DF2": 50.0, "r²SCAN+rVV10": 25.0, "optB88-vdW": 75.0, "RPBE": 0.0}], "agreement": {"margin": 25.0, "all methods but RPBE": {"on_each_member's_sign": {"agree": 0, "disagree": 0, "too_close_to_tell": 16}, "on_each_pair's_order": {"agree": 0, "disagree": 0, "too_close_to_tell": 120}}, "all methods": {"on_each_member's_sign": {"agree": 0, "disagree": 0, "too_close_to_tell": 16}, "on_each_pair's_order": {"agree": 0, "disagree": 0, "too_close_to_tell": 120}}, "r²SCAN+rVV10 against rev-vdW-DF2": {"on_each_member's_sign": {"agree": 0, "disagree": 0, "too_close_to_tell": 16}, "on_each_pair's_order": {"agree": 0, "disagree": 0, "too_close_to_tell": 120}, "mean_difference": -3.12, "mean_absolute_difference_as_percent_of_the_mean_size": null, "mean_absolute_difference_in_changes_between_members_as_percent_of_their_mean_size": null}, "optB88-vdW against rev-vdW-DF2": {"on_each_member's_sign": {"agree": 2, "disagree": 0, "too_close_to_tell": 14}, "on_each_pair's_order": {"agree": 28, "disagree": 0, "too_close_to_tell": 92}, "mean_difference": 4.69, "mean_absolute_difference_as_percent_of_the_mean_size": null, "mean_absolute_difference_in_changes_between_members_as_percent_of_their_mean_size": null}, "RPBE against rev-vdW-DF2": {"on_each_member's_sign": {"agree": 0, "disagree": 0, "too_close_to_tell": 16}, "on_each_pair's_order": {"agree": 0, "disagree": 0, "too_close_to_tell": 120}, "mean_difference": -6.25, "mean_absolute_difference_as_percent_of_the_mean_size": null, "mean_absolute_difference_in_changes_between_members_as_percent_of_their_mean_size": null}}}]}